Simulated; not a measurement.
{"property": "how strain changes a point defect's energies", "host": "rutile SnO2", "formula": "SnO2", "defect": "F on a site of O paired with a vacancy of Sn", "symbol": "F_O–v_Sn", "method": "Plane-wave PAW DFT, in a supercell of 120 sites with one k-point away from Γ, Gaussian smearing of 0.01 eV and no symmetry, at 0 K and without vibrations, dispersion or spin–orbit coupling. Each charge starts from its own lowest site, structure and spin, which a search of many sites, rebonded shapes and random moves had found in r²SCAN and HSE06, without strain and with an older build. HSE06 relaxed the atoms to 0.005 eV/Å without strain, and to 0.01 at each strain of the series. DD-r²SCAN and r²SCAN each moved the atoms again, without strain. Each method has its own lattice and elastic constants, and its cutoff's middle is 510 eV in HSE06, 570 eV in DD-r²SCAN and 570 eV in r²SCAN. DD-r²SCAN is a dielectric-dependent global hybrid on r²SCAN, whose 24.3% of exact exchange is the inverse of r²SCAN's optical permittivity. G₀W₀ gives only the slope of the host's gap, on r²SCAN's orbitals and lattice and among 4×4×4 k-points, and warned that its gap or screening isn't converged. Each relaxed cell was searched for lower electronic states, with an open shell's net spin held. A strained one starts from the unstrained structure and magnetic order, so another form may come lower under strain. Dipoles come from the stress less the perfect supercell's, averaged over the defect's own symmetry. Charged formation energies have Kumagai and Oba's correction, with r²SCAN's static permittivity and its slope in the strain. Their dipoles take the band edge's own slope, in place of the program's estimated offset.", "known_error": "Against measurements, and as a share of their mean size, HSE06 missed the volumes of 12 dopants in Si, Ge, GaAs and diamond by 20% on average, the pressure shifts of 16 levels in Si, Ge, GaAs and InP by 19%, and the traceless dipoles of 6 defects in Si and diamond by 26%, with every clear sign right. Most of those levels' shifts are largely the band's own. No other host was checked, and so no oxide or nitride.", "definitions": "Strain and stress are positive in tension. The conventional cell's a lies along x and its b in the plane of x and y, and tensors are listed as xx, yy, zz, yz, xz and xy. The elastic dipole is minus the formation energy's slope in the strain, with the atoms' chemical potentials fixed. The relaxation volume is that energy's slope in the pressure, where 1 Å³ is 6.24 meV/GPa. It's the crystal's change of volume at a fixed number of sites. An atom's listed neighbours are only its nearest, and may leave out bonds that are over about a tenth longer. So these volumes and the series leave out the new site that a vacancy's atom may take elsewhere, which its formation volume and enthalpy would include. A charged defect's values depend on where its electrons go, and have the Fermi level tied to the valence band's top unless they name the conduction band. Where a strain splits either edge, dipoles and slopes take its mean, while the series takes the highest valence state and the lowest conduction one. Under biaxial strain the crystal is a film on the named plane with a free face, and under uniaxial stress a bar along the named direction with free sides, both by linear elasticity. Slopes are for the printed orientation under each equivalent plane or direction. The series takes at each sign the one that lowers the energy most, as if the defect could turn. Each charge is oriented and turned by itself, so the difference of two charges' printed slopes needn't be a level's. The values hold only for the printed form and its copies under the host's symmetry. Any form on an unlike site or along an unlike bond wasn't strained, though it can lie close in energy and have slopes of the other sign.", "notes": ["By the search it can also take the charge 0, +1 and +2, at which it wasn't strained.", "All the methods share a supercell and k-point that needn't have the host's symmetry. Where an unpaired electron has nearly equal orbitals to choose from, that can pick one or turn the dipole."], "host_crystal": {"space_group": "P4_2/mnm", "a_b_c_Å": {"HSE06": [4.755, 4.755, 3.188], "DD-r²SCAN": [4.721, 4.721, 3.172], "r²SCAN": [4.76, 4.76, 3.201]}, "volume_per_atom_Å3": {"HSE06": 12.01, "DD-r²SCAN": 11.78, "r²SCAN": 12.08}, "bulk_modulus_GPa": {"HSE06": 206, "DD-r²SCAN": 227, "r²SCAN": 203}, "elastic_constants_in_HSE06_GPa": {"C11": 259, "C12": 173, "C13": 155, "C33": 454, "C44": 101, "C66": 206}, "band_gap_eV": {"HSE06": 2.94, "DD-r²SCAN": 4.32, "r²SCAN": 1.78}, "gap_under_pressure_meV_per_GPa": {"HSE06": 55.0, "DD-r²SCAN": 53.7, "r²SCAN": 53.5, "G₀W₀": 69.0}, "dipole_to_add_per_unit_charge_for_the_conduction_band_in_HSE06_eV": [10.5, 10.5, 15.2, 0.0, 0.0, 0.0]}, "states": [{"charge": -2, "net_spin_μB": 1, "structure_in_HSE06": {"point_group_within_0.04_Å": "1", "in_words": "One F has 2 Sn at 2.04 to 2.07 Å, and lies 0.19 Å from a site of O, which in the perfect crystal has 3 neighbours at a mean 2.06 Å. A site of Sn, which in the perfect crystal has 6 neighbours at a mean 2.06 Å, is empty, with 5 O at 2.12 to 2.27 Å and 1 F at 2.25 Å from its middle. The largest moments, in μB, are 0.86 on O.", "nearest_atoms_Å": ["F 0.49 0.50 0.88", "Sn 1.94 1.93 0.71", "Sn -0.58 -0.58 2.28", "O -2.02 0.97 -0.89", "O 1.03 -1.98 -0.87", "O -1.47 -1.47 0.82", "O 0.47 0.49 -2.58", "O -1.33 -1.65 -2.64"]}, "Bader_charges_and_volumes_in_HSE06": "F -0.77 e and 13.5 Å³; the perfect host's O -1.32 e and 13.1 Å³; the perfect host's Sn +2.64 e and 9.8 Å³", "elastic_dipole_eV": {"HSE06": [12.1, 10.8, 5.1, -3.0, -2.3, 4.1], "DD-r²SCAN": [12.2, 10.8, 4.5, -3.1, -2.3, 4.9], "r²SCAN": [10.5, 9.1, 3.9, -2.9, -2.1, 3.3]}, "relaxation_volume_Å3": {"HSE06": 8.1, "DD-r²SCAN": 7.2, "r²SCAN": 6.9}, "relaxation_volume_with_the_Fermi_level_at_the_conduction_band_Å3": {"HSE06": -9.5, "DD-r²SCAN": -10.0, "r²SCAN": -10.3}, "slopes_of_the_formation_energy": {"meV_per_%_of_biaxial_strain": {"(0 0 1)": {"HSE06": -194, "DD-r²SCAN": -199, "r²SCAN": -169}}, "meV_per_%_of_strain_under_uniaxial_stress": {"[1 0 0]": {"HSE06": -51, "DD-r²SCAN": -51, "r²SCAN": -45}, "[0 1 0]": {"HSE06": -30, "DD-r²SCAN": -28, "r²SCAN": -22}}}}, {"charge": -3, "net_spin_μB": 0, "structure_in_HSE06": {"point_group_within_0.1_Å": "m", "in_words": "One F has 2 Sn at 2.04 to 2.07 Å, and lies 0.20 Å from a site of O, which in the perfect crystal has 3 neighbours at a mean 2.06 Å. A site of Sn, which in the perfect crystal has 6 neighbours at a mean 2.06 Å, is empty, with 5 O at 2.13 to 2.22 Å and 1 F at 2.25 Å from its middle.", "nearest_atoms_Å": ["F 0.50 0.49 0.88", "Sn 1.94 1.93 0.70", "Sn -0.58 -0.58 2.29", "O -1.98 1.03 -0.87", "O 1.03 -1.98 -0.87", "O -1.47 -1.46 0.83", "O -1.49 -1.48 -2.61", "O 0.50 0.49 -2.61"]}, "Bader_charges_and_volumes_in_HSE06": "F -0.77 e and 13.5 Å³", "elastic_dipole_eV": {"HSE06": [12.6, 12.6, 8.2, -1.1, -1.1, 1.5], "DD-r²SCAN": [12.8, 12.8, 7.7, -1.1, -1.1, 2.1], "r²SCAN": [11.5, 11.5, 6.9, -1.1, -1.1, 1.4]}, "relaxation_volume_Å3": {"HSE06": 9.3, "DD-r²SCAN": 8.4, "r²SCAN": 8.5}, "relaxation_volume_with_the_Fermi_level_at_the_conduction_band_Å3": {"HSE06": -17.2, "DD-r²SCAN": -17.5, "r²SCAN": -17.3}, "slopes_of_the_formation_energy": {"meV_per_%_of_biaxial_strain": {"(0 0 1)": {"HSE06": -197, "DD-r²SCAN": -202, "r²SCAN": -183}}, "meV_per_%_of_strain_under_uniaxial_stress": {"[1 0 0], [0 1 0]": {"HSE06": -41, "DD-r²SCAN": -40, "r²SCAN": -37}}}}], "levels": [{"transition": "(-2/-3)", "above_the_valence_band_eV": {"HSE06": 2.14, "DD-r²SCAN": 2.86, "r²SCAN": 1.27}, "growth_of_its_distance_from_the_valence_band_meV_per_GPa": {"HSE06": 7, "DD-r²SCAN": 7, "r²SCAN": 10}, "growth_of_its_distance_from_the_conduction_band_meV_per_GPa": {"HSE06": 48, "DD-r²SCAN": 47, "r²SCAN": 44}}], "agreement_of_the_methods": "Each of the defect's volumes and slopes has 3 methods. Of the 11 that aren't close to zero, they agree on every sign, and their range is a median 11% of the largest size. They agree on the order of the charges' volumes.", "series_in_HSE06": {"hydrostatic_pressure": {"volume_change_%": [-1.5, 0.0, 1.5], "pressure_GPa": [3.22, 0.0, -2.96], "band_gap_eV": [3.117, 2.944, 2.778], "charge_-2": {"change_in_formation_energy_meV": [139, 0, -168], "mean_distance_from_F_to_its_2_nearest_Sn_Å": [2.049, 2.057, 2.066], "mean_distance_from_an_empty_site_of_Sn_to_its_neighbours_Å": [2.157, 2.189, 2.221]}, "charge_-3": {"change_in_formation_energy_meV": [162, 0, -188], "mean_distance_from_F_to_its_2_nearest_Sn_Å": [2.049, 2.058, 2.067], "mean_distance_from_an_empty_site_of_Sn_to_its_neighbours_Å": [2.162, 2.193, 2.225]}, "(-2/-3)_above_the_valence_band_eV": [2.161, 2.138, 2.117]}, "biaxial_strain_on_(0 0 1)": {"strain_%": [-2.0, -1.0, 0.0, 1.0, 2.0], "stress_GPa": [-6.99, -3.38, 0.0, 3.14, 6.02], "volume_change_per_unit_strain": 1.32, "band_gap_eV": [3.184, 3.058, 2.944, 2.844, 2.76], "rise_of_the_valence_top_beyond_its_mean_slope_meV": [-8, -2, 0, -2, -9], "charge_-2": {"change_in_formation_energy_meV": [319, 177, 0, -208, -436], "mean_distance_from_F_to_its_2_nearest_Sn_Å": [2.042, 2.049, 2.057, 2.066, 2.075], "mean_distance_from_an_empty_site_of_Sn_to_its_neighbours_Å": [2.143, 2.166, 2.189, 2.211, 2.232]}, "charge_-3": {"change_in_formation_energy_meV": [335, 183, 0, -210, -441], "mean_distance_from_F_to_its_2_nearest_Sn_Å": [2.043, 2.05, 2.058, 2.066, 2.075], "mean_distance_from_an_empty_site_of_Sn_to_its_neighbours_Å": [2.146, 2.17, 2.193, 2.215, 2.236]}, "(-2/-3)_above_the_valence_band_eV": [2.154, 2.145, 2.138, 2.136, 2.133]}, "uniaxial_stress_along_[1 0 0]_unless_another_is_named": {"strain_%": [-1.0, 0.0, 1.0], "stress_GPa": [-1.34, 0.0, 1.36], "volume_change_per_unit_strain": 0.27, "band_gap_eV": [2.968, 2.944, 2.923], "charge_-2": {"direction": ["[0 1 0]", null, "[1 0 0]"], "change_in_formation_energy_meV": [30, 0, -49], "mean_distance_from_F_to_its_2_nearest_Sn_Å": [2.056, 2.057, 2.059], "mean_distance_from_an_empty_site_of_Sn_to_its_neighbours_Å": [2.185, 2.189, 2.194]}, "charge_-3": {"change_in_formation_energy_meV": [46, 0, -40], "mean_distance_from_F_to_its_2_nearest_Sn_Å": [2.056, 2.058, 2.059], "mean_distance_from_an_empty_site_of_Sn_to_its_neighbours_Å": [2.189, 2.193, 2.198]}, "(-2/-3)_above_the_valence_band_eV": [2.153, 2.138, 2.148]}}, "run_times": ["HSE06 relaxation and search for lower states of the perfect supercell, in the DFT code (120 atoms): 27 s on one H200.", "HSE06 relaxation and search for lower states, in the DFT code, 2 runs (119 atoms): 22 to 30 s each on one H200.", "HSE06 relaxations and searches for lower states under strain of the perfect supercell, in the DFT code, 3 runs (120 atoms): 38 to 43 s each on one H200.", "HSE06 relaxations and searches for lower states under strain of the perfect supercell, in the DFT code (120 atoms): 67 s on one H100.", "HSE06 relaxations and searches for lower states under strain, in the DFT code, 2 runs (119 atoms): 132 to 197 s each on one H200.", "DD-r²SCAN relaxation and search for lower states of the perfect supercell, in the DFT code (120 atoms): 31 s on one H200.", "DD-r²SCAN relaxation and search for lower states, in the DFT code, 2 runs (119 atoms): 30 to 43 s each on one H200.", "r²SCAN relaxation and search for lower states of the perfect supercell, in the DFT code (120 atoms): 69 s on 8 vCPUs (AMD EPYC).", "r²SCAN relaxation and search for lower states, in the DFT code, 2 runs (119 atoms): 94 to 207 s each on 8 vCPUs (AMD EPYC)."]}